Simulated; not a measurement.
{"formula": "ScSbO3", "space_group": "C2/c", "property": "effective masses", "method": {"name": "r²SCAN without spin–orbit coupling or phonons, as the bare bands' conductivity masses, averaged over each edge's carriers at 300 K", "program": "The DFT code and BoltzTraP2 26.3.1", "known_error": "We have no test on bands as narrow as its holes', whose masses depend strongly on the functional, and whose real carriers often hop as small polarons, while in our tests the electrons' masses of 12 semiconductors were 8% off HSE06's."}, "notes": ["A carrier's mass is the harmonic mean over directions.", "The distance to the next band is the least at one k-point, among the states within 0.1 eV of the edge.", "Spin–orbit coupling on its heavy atoms can change the masses markedly.", "Coordinates of k are in the reciprocal axes of the conventional cell.", "The remaining notes are on the crystal's structure and ground state.", "The gap in r²SCAN is typically 20 to 30% too narrow, by our tests."], "structure": {"cell": {"a": 9.857, "b": 5.871, "c": 10.071, "beta": 106.9}, "sites": [["Sc", "4c", 0.25, 0.25, 0], ["Sc", "4e", 0, 0.2416, 0.25], ["Sb", "8f", 0.1418, 0.3444, 0.645], ["O", "8f", 0.0872, 0.328, 0.0904], ["O", "8f", 0.1468, 0.4614, 0.8331], ["O", "8f", 0.1662, 0.0404, 0.3636]], "relaxed_in": "r²SCAN", "starting_structure": "a guess, made by putting other elements into another crystal's structure, and relaxing or resizing it with learned potentials"}, "values": {"electron_mass_mₑ": 0.74, "electron_masses_by_direction_mₑ": {"at 2° from [10−1]": 0.51, "along [101]": 0.88, "along b": 1.0}, "electron_density_of_states_mass_mₑ": 0.74, "effective_density_of_conduction_states_at_300_K_per_cm3": 1.6e+19, "conduction_bottom_at": "zone-boundary point k = (1, 0, 0)", "distance_to_the_next_conduction_band_eV": 0.31, "hole_mass_mₑ": 3.1, "hole_masses_by_direction_mₑ": {"along a": 2.1, "normal to the ab plane": 3.6, "along b": 4.3}, "hole_density_of_states_mass_mₑ": 8.9, "effective_density_of_valence_states_at_300_K_per_cm3": 6.6e+20, "valence_top_at": "zone-boundary point k = (0.5, 0.5, −0.5)", "distance_to_the_next_valence_band_eV": 0.0}, "ground_state": {"method": "r²SCAN", "program": "dft", "energy_above_hull_meV_per_atom": 74, "magnetic_order": "none"}, "run_times": {"this_property": ["r²SCAN single point with band energies, 5 runs (20 atoms, 32 k-points): from 10 s (bands at 60 k-points) to 23 s (bands at 320 k-points) on 16 vCPUs (AMD EPYC), summing to 79 s.", "BoltzTraP2, band interpolation and Boltzmann transport (20 atoms, 6 bands, 558 irreducible k-points): 6 s on 4 vCPUs (AMD EPYC).", "Together these used 21 vCPU-minutes."]}}